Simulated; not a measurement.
{"property": "ideal shear strength", "host": "SnO", "host_structure": "litharge", "load": "shear on (0 0 1) along [0 1 0]", "series": ["Ideal strengths of litharge SnO", "The ideal strength of litharge crystals in shear on (0 0 1) along [0 1 0]"], "definition": "The crystal's (0 0 1) planes, whose normal is z, are sheared evenly towards [0 1 0], which is x, with its atoms and the other five stresses relaxed. The ideal strength is the first peak of the true stress against the engineering strain, along a path that keeps the cell's periodicity and the symmetry that the load leaves. It is an upper bound for a crystal with no defects, and real ones usually fail far below it.", "method": "r²SCAN+rVV10, rev-vdW-DF2 and optB88-vdW each relaxed the crystal and followed its own path, in VASP 6.6.1 (a patched build), in a cell of 4 atoms with 1,728 k-points and Gaussian smearing of 0.1 eV. All values are from plane waves to 600 eV and the PAW datasets Sn_d_GW and O_GW_new. Stresses were corrected for the basis's Pulay stress. An optimiser of ours relaxed whatever the load's symmetry leaves free, until what was left should change the stress by about 1% or 0.02 GPa, though a point, even the peak, can be some 6% high where the crystal is about to give way. The highest point was then nudged, within that symmetry, and relaxed again more tightly. A fall of under 2% or 0.03 GPa isn't counted as a peak. The peak is the highest calculated point, so its strain can be off by half a step, and its stress can be about 2% low. The runs had no spin, and at the highest stress a start from parallel moments found no lower state. r²SCAN+rVV10's path was tested near its highest stress, and further back if it was unstable there. The test took the phonons by finite displacements (Phonopy), at the 8 wavevectors of a supercell of 32 atoms with 32 k-points, and long waves in every direction from the elastic constants under that stress. It misses instabilities at other wavevectors, and any that has healed by that strain. Wavevectors are in the conventional cell's reciprocal vectors. Gaps are those on the k-mesh. There is no spin–orbit coupling, zero-point motion or temperature.", "known_errors": "On the cases calculated so far, the main method missed its check against published measurements, most of them taken from abstracts or at second hand: a crystal's lowest limit in shear differed from the stress at an indenter's first pop-in by 38% (1.9 GPa) at the median of 22 crystals, and was the higher in 12, and the order was right in 83% of the pairs whose measurements differ by over 30%. In a sample of cases, a finer k-mesh with less smearing moved most peaks by under 1%, but several metals' by up to 7%. Where a curve pauses, the mesh can also decide whether that pause counts as the first peak, and so change the value severalfold. Single points in a second code, our DFT code, on the same structures gave most peak stresses within 2%, and all over 1 GPa within 6%. ", "peak_stress_GPa": {"r2SCAN+rVV10": 3.15, "rev-vdW-DF2": 2.36, "optB88-vdW": 2.15}, "agreement": "The methods span 1 GPa, or 39% of their mean size.", "strain_at_the_peak_percent": {"r2SCAN+rVV10": 14.0, "rev-vdW-DF2": 14.0, "optB88-vdW": 12.2}, "how_the_path_ends": {"r2SCAN+rVV10, rev-vdW-DF2 and optB88-vdW": "The stress passes through a smooth peak."}, "earlier_instability": "In r²SCAN+rVV10 no tested phonon or long wave is clearly unstable at a strain of 12.2%, where the stress is 98% of its highest.", "peak_stress_over_modulus_under_this_load_r2SCAN+rVV10": 0.098, "unstrained_crystal": {"space_group": "P4/nmm (129)", "conventional_cell_to_which_the_indices_refer": {"r2SCAN+rVV10": {"a_ang": 3.799, "c_ang": 4.776}, "rev-vdW-DF2": {"a_ang": 3.844, "c_ang": 4.871}, "optB88-vdW": {"a_ang": 3.857, "c_ang": 4.931}}, "modulus_under_this_load_from_the_elastic_constants_r2SCAN+rVV10_GPa": 32, "the_same_from_a_parabola_through_the_path's_first_three_points_r2SCAN+rVV10_GPa": 33, "structure_r2SCAN+rVV10": {"cell_ang": [[0.0, -3.799, 0.0], [3.799, 0.0, 0.0], [0.0, 0.0, 4.776]], "atoms_ang": ["Sn 1.900 0.000 1.148", "Sn 0.000 -1.900 3.628", "O 0.000 0.000 0.000", "O 1.900 -1.900 0.000"]}}, "path_r2SCAN+rVV10": {"columns": ["strain_percent", "stress_GPa", "energy_meV_per_atom", "volume_change_percent", "strain_along_z_percent", "the_Sn–O_bond_that_stretches_most_ang", "space_between_layers_ang", "gap_eV"], "rows": ["0.0 | 0.0 | 0.0 | 0.0 | 0.0 | 2.219 | 2.48 | 0.0", "1.4 | 0.45 | 0.3 | 0.1 | 0.0 | 2.219 | 2.483 | 0.0", "3.5 | 1.1 | 2.1 | 0.3 | 0.3 | 2.22 | 2.494 | 0.09", "7.0 | 2.09 | 8.2 | 1.2 | 1.1 | 2.224 | 2.533 | 0.2", "10.5 | 2.83 | 17.7 | 2.7 | 2.6 | 2.233 | 2.601 | 0.23", "12.2 | 3.08 | 23.6 | 3.6 | 3.6 | 2.24 | 2.649 | 0.29", "14.0 | 3.15 | 30.0 | 5.0 | 5.1 | 2.248 | 2.719 | 0.4", "15.8 | 3.14 | 36.5 | 6.3 | 6.7 | 2.255 | 2.791 | 0.52", "17.5 | 2.96 | 42.9 | 8.0 | 8.7 | 2.261 | 2.886 | 0.68"]}, "tests_of_stability_r2SCAN+rVV10": {"columns": ["strain_percent", "lowest_phonon", "stiffness_of_the_softest_long_wave_GPa"], "rows": ["12.2 | 1.56 THz at q = (0.25, 0.25, 0.5) | 4.5"]}, "path_rev-vdW-DF2_strain_percent_and_stress_GPa": "0.0 0.0; 1.4 0.37; 3.5 0.91; 7.0 1.69; 10.5 2.22; 12.2 2.34; 14.0 2.36; 15.8 2.27; 17.5 2.11", "path_optB88-vdW_strain_percent_and_stress_GPa": "0.0 0.0; 1.4 0.34; 3.5 0.84; 7.0 1.57; 10.5 2.06; 12.2 2.15; 14.0 2.14; 17.5 1.89", "at_the_highest_stress_r2SCAN+rVV10": {"space_group": "P2_1/m (11)", "stresses_xx_yy_zz_yz_xz_xy_GPa_tension_positive": [0.0, 0.0, 0.01, 0.0, 3.15, 0.0], "bonds_in_the_cell_with_their_lengths_unstrained_and_here_ang": ["4 Sn–O: 2.22 to 2.25", "2 O–O: 2.69 to 2.72", "2 Sn–O: 2.22 to 2.20", "2 O–O: 2.69 to 2.66", "2 Sn–O: 2.22 to 2.19"], "structure": {"cell_ang": [[0.0, -3.939, 0.0], [3.659, 0.0, 0.0], [0.669, 0.0, 5.02]], "atoms_ang": ["Sn 1.857 0.000 1.150", "Sn 0.641 -1.970 3.869", "O 0.020 0.000 -0.068", "O 1.809 -1.970 0.068"]}}, "run_times": ["r²SCAN+rVV10 relaxation of the crystal, in VASP (4 atoms): 630 s on 16 vCPUs (AMD EPYC).", "r²SCAN+rVV10 relaxations along the path, in VASP, 3 runs (4 atoms): 963 to 1,474 s each on 16 vCPUs (AMD EPYC, Intel Xeon).", "r²SCAN+rVV10 single point at the peak, and a trial of moments, in VASP (4 atoms): 661 s on 16 vCPUs (AMD EPYC).", "r²SCAN+rVV10 phonons and stiffness of the unstrained crystal, in VASP (32 atoms): 4,164 s on 32 vCPUs (AMD EPYC).", "r²SCAN+rVV10 phonons and stiffness of the strained crystal, in VASP (32 atoms): 5,307 s on 32 vCPUs (AMD EPYC).", "rev-vdW-DF2 relaxation of the crystal, in VASP (4 atoms): 248 s on 16 vCPUs (AMD EPYC).", "rev-vdW-DF2 relaxations along the path, in VASP, 3 runs (4 atoms): 255 to 1,388 s each on 16 vCPUs (AMD EPYC, Intel Xeon).", "optB88-vdW relaxation of the crystal, in VASP (4 atoms): 227 s on 16 vCPUs (AMD EPYC).", "optB88-vdW relaxations along the path, in VASP (4 atoms): 1,346 s on 16 vCPUs (AMD EPYC)."]}